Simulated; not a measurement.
{"material": "P-62m CaAgAs(10-10) on P4₃2₁2 SiO₂(100)", "family": "junctions of semiconductors and insulators", "design": {"substrate": "SiO2 P4_32_12", "film": "CaAgAs", "fit": 1}, "method": "One abrupt interface between two stoichiometric slabs in vacuum, at 0 K, with the film strained to the substrate. Indices are on the axes of each space group's standard setting. Each crystal was relaxed beforehand in r²SCAN+rVV10 in VASP. The learned potential PET-MAD ranked its faces and endings, and with D3 chose the arrangement, and but for magnetic metals and some other magnets set the film's thinning and inner displacements and each slab's far face, which DFT holds as they are. r²SCAN+rVV10 in our DFT code (PAW, 480 eV, dipole correction) relaxed up to 6 Å on each side of the interface, and the same atoms of each slab alone, for up to three pairs of endings. The values are those of the pair with the highest work of separation less the cost of its two cuts, which is the potential's less what the bare slabs gain in DFT. That pair's bare substrate is then looked up in a table, made once beforehand, of the slabs that this library's calculations relaxed for the same cut of that face. The lowest in the same cell and on the same k-mesh is taken, unless one on another mesh, or in a smaller cell that tiles this one, is clearly lower. Any with more paired anions is passed over. The table's slab is run as it stands, in this cell and on this k-mesh, and here it's 0.28 J/m² lower than the search's own. So the work of separation, the substrate's bare levels and the dipole are that slab's. The bare film is the search's own, and may not be its lowest. The field that carries the joined cell's band edges to the interface is still fitted with the search's own slab. Band edges are those of the unstrained bulk crystals in HSE06, plus any spin–orbit shift, lined up by the atoms' potentials in each slab's middle, and followed to the interface along any field there. The spin–orbit shifts of CaAgAs are HSE06's own, on that build. They're how far the whole zone's edges move, against the mean potential, when the coupling is turned on.", "check_against_measurements": {"summary": "The valence offsets were compared with published measurements on 103 pairs, whatever face was measured, and the conduction offsets on 40, many of them derived from measured gaps. They were 0.91 and 0.93 eV off (root mean square). Half of the valence offsets were within 0.38 eV, but 19 missed by over 1 eV, and the worst by 3.9 eV. Sorted afterwards, those with a face that is said to be made neutral by a partly filled plane, or with a warning of a field, did no better than predicting no change, and those with a gap of over 6 eV were about 1.2 eV off. The work and the dipole are unchecked. About a fifth of the library was added after this comparison: most of its magnets, ordered alloys and semimetals, every crystal of over 24 atoms, and those with Pr, Nd or a noble gas.", "properties": {"valence offset": {"bar": "missed, with a mean error in a change of 0.92 eV, against a bar of 0.35 and 1.76 for predicting no change", "least_change_taken_as_resolved": "0.95 eV"}, "conduction offset": {"bar": "missed, with a mean error in a change of 0.70 eV, against a bar of 0.35 and 1.42 for predicting no change", "least_change_taken_as_resolved": "0.95 eV"}}}, "warnings": ["Only those faces of SiO₂ that have small cells were tried, so it may have one of lower energy.", "This form of SiO₂ is keatite, and not cristobalite.", "Nothing tests how far the two crystals would react in time, or whether this interface could be grown. Other faces, endings or oxygen contents can give very different values."], "caution": "Some of these results are doubtful; see the notes after them.", "substrate": {"formula": "SiO2", "space_group": "P4_32_12", "lattice_lengths_A": [7.518, 7.518, 8.595], "face": "(100)", "cells_in_the_ending": 1, "outer_planes_before_relaxing": "SiO, SiO₄ at 0.6 Å, SiO at 1.0 Å, SiO at 2.1 Å", "on_the_relaxed_bare_face": "each element's outermost atom lies at a depth of 0.0 Å for O and 0.9 Å for Si", "hse06_gap_eV": 7.59, "r2scan_rvv10_gap_without_spin_orbit_coupling_eV": 6.26, "spin_orbit_coupling_included": false, "bare_ionisation_energy_eV": null, "bare_electron_affinity_eV": null}, "film": {"formula": "CaAgAs", "space_group": "P-62m", "lattice_lengths_A": [7.18, 7.18, 4.264], "face": "(10-10)", "cells_in_the_ending": 1, "outer_planes_before_relaxing": "Ca, As at 0.5 Å, Ag at 1.0 Å, CaAgAs at 2.6 Å", "on_the_relaxed_bare_face": "each element's outermost atom lies at a depth of 0.0 Å for Ca, 0.4 Å for As and 1.1 Å for Ag", "note": "The lattice lengths are the unstrained crystal's, and the bare levels the strained film's.", "hse06_gap_eV": 0.06, "r2scan_rvv10_gap_without_spin_orbit_coupling_eV": 0.1, "spin_orbit_coupling_included": true, "bare_ionisation_energy_eV": 2.66, "bare_electron_affinity_eV": 2.6}, "fit": "2 cells of CaAgAs(10-10) on 1 of SiO₂(100), with [1-210] along [010], in 64.6 Å² and 162 atoms; the film is strained by +4.7% and +0.8% in the plane and −1.6% along its normal", "values": {"valence_offset_eV": 4.62, "conduction_offset_eV": -2.91, "work_of_separation_J_per_m2": null, "shortest_distance_across_A": 2.16, "interface_dipole_eV": null, "alignment": "straddling (type I), with the lower conduction edge in CaAgAs and the higher valence edge in CaAgAs"}, "standard_errors": {"valence_offset_eV": 0.05, "conduction_offset_eV": 0.05, "work_of_separation_J_per_m2": null, "shortest_distance_across_A": 0.01, "interface_dipole_eV": null}, "definitions": {"valence_offset_eV": "The film's valence edge less the substrate's.", "conduction_offset_eV": "The film's conduction edge less the substrate's.", "work_of_separation_J_per_m2": "The energy to part the interface into two relaxed slabs, with the film still strained.", "shortest_distance_across_A": "The shortest distance between an atom of the substrate and one of the film.", "interface_dipole_eV": "How far joining raises the film's levels against the substrate's, from where a common vacuum level puts them.", "standard_errors": "Rough allowances for tied endings or joined cells, a field in a slab, charge in r²SCAN's bands or a semimetal's gap on the k-mesh. They aren't statistical, and leave out the method's own error."}, "search": ["SiO₂ ends, before relaxing and in one cell of its face, in SiO, SiO₄ at 0.6 Å, SiO at 1.0 Å, SiO at 2.1 Å", "CaAgAs ends, before relaxing and in one cell of its face, in Ca, As at 0.5 Å, Ag at 1.0 Å, CaAgAs at 2.6 Å"], "other_endings": null, "bonding": "shortest distance across 2.16 Å (Ca–O, the film's atom first); contacts within 1.17 times their covalent radii and 0.7 Å of both atoms' shortest: Ca–O 7.7 per nm² at 2.16–2.55 Å, As–Si 3.1 per nm² at 2.31–2.32 Å, Ag–O 1.5 per nm² at 2.37 Å", "structure": {"cell_A": [[7.518, 0.0, 0.0], [0.0, 8.595, 0.0], [0.0, 0.0, 56.0]], "symbols": "O Si O O Si O O Si O O Si O O Si O O Si O O Si O O Si O O Si O O Si O O Si O O Si O O Si O O Si O O Si O O Si O O Si O O Si O O Si O O Si O O Si O O Si O O Si O O Si O O Si O O Si O O Si O O Si O O Si O O Si O Ca As Ag Ca Ag As Ag As Ca Ca As Ag Ca Ag As Ag As Ca Ca As Ag Ca Ag As Ag As Ca Ca As Ag Ca Ag As Ag As Ca Ca As Ag Ca Ag As Ag As Ca Ca As Ag Ca Ag As Ag As Ca Ca As Ag Ca Ag As Ag As Ca Ca As Ag Ca Ag As Ag As Ca", "substrate_atoms": 90, "positions_from_the_learned_potential_A": [[1.75, 5.46, 6.89], [3.01, 2.27, 7.72], [1.6, 2.92, 7.72], [4.31, 3.1, 7.33], [5.44, 4.1, 7.86], [6.26, 0.84, 7.48], [6.85, 4.1, 7.21], [0.92, 4.5, 7.74], [3.17, 0.79, 8.13], [4.91, 5.17, 8.85], [6.78, 0.25, 8.81], [0.84, 8.27, 8.92], [0.65, 4.7, 9.33], [2.36, 8.47, 9.3], [3.24, 7.12, 9.37], [5.91, 7.56, 9.45], [4.71, 6.57, 9.75], [6.76, 1.4, 10.0], [2.58, 0.73, 10.66], [0.8, 4.28, 10.87], [2.1, 3.29, 11.04], [6.94, 3.59, 11.37], [6.19, 2.16, 11.27], [4.68, 6.04, 11.27], [4.58, 2.41, 11.14], [3.03, 2.04, 11.49], [1.01, 5.62, 11.73], [6.58, 1.35, 12.6], [4.4, 6.45, 12.81], [2.87, 6.87, 13.05], [2.88, 1.72, 13.06], [1.32, 6.46, 13.07], [0.44, 7.79, 13.11], [5.31, 7.72, 13.19], [6.62, 0.01, 13.49], [4.78, 5.17, 13.71], [1.02, 5.57, 14.38], [2.86, 2.14, 14.61], [1.55, 3.03, 14.9], [4.2, 2.95, 14.98], [5.08, 4.29, 15.02], [6.64, 0.43, 15.04], [6.63, 3.87, 15.04], [0.64, 4.3, 15.28], [2.82, 0.8, 15.49], [4.7, 5.1, 16.36], [6.88, 0.0, 16.57], [0.89, 8.17, 16.81], [0.88, 4.72, 16.81], [2.44, 8.59, 16.83], [3.32, 7.25, 16.87], [5.97, 7.32, 16.95], [4.66, 6.44, 17.24], [6.49, 1.27, 17.47], [2.73, 0.88, 18.14], [0.9, 4.31, 18.37], [2.21, 3.42, 18.66], [7.08, 3.5, 18.74], [6.2, 2.16, 18.78], [4.64, 6.02, 18.79], [4.65, 2.57, 18.8], [3.12, 2.15, 19.04], [0.94, 5.64, 19.25], [6.46, 1.34, 20.16], [4.4, 6.38, 20.32], [2.89, 6.87, 20.59], [2.94, 1.74, 20.6], [1.31, 6.55, 20.53], [0.51, 7.93, 20.39], [5.4, 7.56, 20.78], [6.65, 8.56, 20.95], [4.68, 4.98, 21.07], [0.84, 5.9, 21.94], [2.94, 2.35, 22.09], [1.87, 3.53, 22.18], [4.39, 2.88, 22.56], [5.26, 4.22, 22.35], [6.78, 0.24, 22.54], [6.8, 3.79, 22.2], [0.67, 4.48, 22.69], [2.49, 1.21, 23.15], [5.17, 5.27, 23.57], [7.09, 0.0, 24.09], [1.14, 7.99, 24.29], [0.7, 4.61, 24.3], [2.66, 0.07, 24.27], [3.72, 7.52, 23.82], [6.21, 7.32, 24.73], [4.76, 6.47, 24.56], [6.99, 1.31, 24.96], [5.18, 3.06, 49.11], [6.98, 5.2, 48.72], [2.04, 5.21, 48.0], [0.2, 3.05, 46.71], [5.2, 5.21, 46.65], [3.31, 3.05, 46.81], [2.45, 5.2, 45.16], [7.09, 5.2, 44.64], [4.91, 3.06, 44.18], [1.15, 3.05, 43.13], [3.33, 5.2, 42.64], [6.18, 5.21, 42.12], [4.0, 3.04, 40.6], [1.45, 5.18, 40.6], [7.08, 3.05, 40.59], [6.18, 5.21, 39.07], [3.33, 5.19, 38.56], [1.15, 3.06, 38.06], [4.9, 3.05, 37.01], [7.09, 5.2, 36.51], [2.42, 5.21, 36.0], [0.24, 3.04, 34.48], [5.21, 5.18, 34.47], [3.32, 3.05, 34.47], [2.42, 5.21, 32.95], [7.09, 5.19, 32.44], [4.91, 3.06, 31.94], [1.16, 3.01, 30.93], [3.34, 5.19, 30.4], [6.16, 5.21, 30.02], [3.88, 3.06, 28.24], [1.33, 5.19, 28.62], [7.19, 3.02, 28.35], [5.96, 5.05, 27.28], [3.64, 5.36, 26.28], [0.95, 2.78, 25.55], [5.18, 7.35, 49.11], [6.98, 0.91, 48.72], [2.04, 0.91, 48.0], [0.2, 7.35, 46.71], [5.2, 0.91, 46.65], [3.31, 7.35, 46.81], [2.45, 0.91, 45.16], [7.09, 0.9, 44.64], [4.91, 7.35, 44.18], [1.15, 7.35, 43.13], [3.33, 0.9, 42.64], [6.18, 0.92, 42.12], [4.0, 7.34, 40.6], [1.45, 0.88, 40.6], [7.08, 7.35, 40.59], [6.18, 0.91, 39.07], [3.33, 0.9, 38.56], [1.15, 7.35, 38.06], [4.9, 7.35, 37.01], [7.09, 0.9, 36.51], [2.42, 0.92, 36.0], [0.24, 7.34, 34.48], [5.21, 0.88, 34.47], [3.32, 7.35, 34.47], [2.42, 0.91, 32.95], [7.09, 0.9, 32.44], [4.91, 7.35, 31.94], [1.16, 7.39, 30.93], [3.34, 0.92, 30.39], [6.14, 0.92, 29.88], [3.97, 7.4, 28.33], [1.38, 0.75, 28.28], [7.07, 7.34, 28.41], [5.85, 0.93, 26.99], [3.22, 0.94, 26.35], [0.8, 6.3, 25.71]], "relaxed_positions_A": [[1.75, 5.46, 6.89], [3.01, 2.27, 7.72], [1.6, 2.92, 7.72], [4.31, 3.1, 7.33], [5.44, 4.1, 7.86], [6.26, 0.84, 7.48], [6.85, 4.1, 7.21], [0.92, 4.5, 7.74], [3.17, 0.79, 8.13], [4.91, 5.17, 8.85], [6.78, 0.25, 8.81], [0.84, 8.27, 8.92], [0.65, 4.7, 9.33], [2.36, 8.47, 9.3], [3.24, 7.12, 9.37], [5.91, 7.56, 9.45], [4.71, 6.57, 9.75], [6.76, 1.4, 10.0], [2.58, 0.73, 10.66], [0.8, 4.28, 10.87], [2.1, 3.29, 11.04], [6.94, 3.59, 11.37], [6.19, 2.16, 11.27], [4.68, 6.04, 11.27], [4.58, 2.41, 11.14], [3.03, 2.04, 11.49], [1.01, 5.62, 11.73], [6.58, 1.35, 12.6], [4.4, 6.45, 12.81], [2.87, 6.87, 13.05], [2.88, 1.72, 13.06], [1.32, 6.46, 13.07], [0.44, 7.79, 13.11], [5.31, 7.72, 13.19], [6.62, 0.01, 13.49], [4.78, 5.17, 13.71], [1.02, 5.57, 14.38], [2.86, 2.14, 14.61], [1.55, 3.03, 14.9], [4.2, 2.95, 14.98], [5.08, 4.29, 15.02], [6.64, 0.43, 15.04], [6.63, 3.87, 15.04], [0.64, 4.3, 15.28], [2.82, 0.8, 15.49], [4.7, 5.1, 16.36], [6.88, 0.0, 16.57], [0.89, 8.17, 16.81], [0.88, 4.72, 16.81], [2.44, 8.59, 16.83], [3.32, 7.25, 16.87], [5.97, 7.32, 16.95], [4.66, 6.44, 17.24], [6.49, 1.27, 17.47], [2.73, 0.88, 18.14], [0.9, 4.31, 18.37], [2.21, 3.42, 18.66], [7.08, 3.5, 18.74], [6.2, 2.16, 18.78], [4.64, 6.02, 18.79], [4.65, 2.57, 18.8], [3.12, 2.15, 19.04], [0.94, 5.64, 19.25], [6.47, 1.34, 20.15], [4.41, 6.37, 20.33], [2.89, 6.84, 20.6], [2.94, 1.74, 20.6], [1.31, 6.54, 20.54], [0.52, 7.93, 20.38], [5.4, 7.56, 20.77], [6.66, 8.56, 20.96], [4.71, 4.97, 21.05], [0.82, 5.89, 21.94], [2.94, 2.35, 22.09], [1.89, 3.55, 22.16], [4.4, 2.88, 22.55], [5.27, 4.22, 22.35], [6.79, 0.24, 22.54], [6.81, 3.77, 22.2], [0.67, 4.47, 22.71], [2.49, 1.21, 23.14], [5.17, 5.28, 23.55], [7.1, -0.01, 24.09], [1.15, 7.98, 24.27], [0.71, 4.6, 24.3], [2.68, 0.08, 24.28], [3.74, 7.54, 23.8], [6.23, 7.31, 24.71], [4.76, 6.48, 24.55], [6.99, 1.3, 24.96], [5.15, 3.05, 49.16], [6.96, 5.2, 48.77], [2.01, 5.2, 48.05], [0.17, 3.05, 46.76], [5.17, 5.21, 46.71], [3.28, 3.05, 46.86], [2.42, 5.2, 45.21], [7.06, 5.2, 44.69], [4.88, 3.05, 44.23], [1.12, 3.05, 43.18], [3.3, 5.19, 42.69], [6.15, 5.21, 42.17], [3.98, 3.03, 40.65], [1.42, 5.17, 40.65], [7.05, 3.05, 40.65], [6.15, 5.21, 39.12], [3.3, 5.19, 38.61], [1.12, 3.05, 38.11], [4.88, 3.05, 37.06], [7.06, 5.19, 36.56], [2.39, 5.21, 36.05], [0.22, 3.03, 34.53], [5.18, 5.17, 34.52], [3.29, 3.05, 34.52], [2.39, 5.21, 33.0], [7.06, 5.19, 32.49], [4.88, 3.05, 31.99], [1.14, 3.0, 30.94], [3.33, 5.19, 30.42], [6.13, 5.23, 30.05], [3.9, 3.06, 28.25], [1.28, 5.18, 28.67], [7.16, 2.99, 28.38], [6.01, 5.05, 27.29], [3.66, 5.39, 26.28], [0.91, 2.78, 25.61], [5.15, 7.35, 49.16], [6.96, 0.9, 48.77], [2.01, 0.9, 48.05], [0.17, 7.35, 46.76], [5.17, 0.91, 46.71], [3.28, 7.35, 46.86], [2.42, 0.9, 45.21], [7.06, 0.9, 44.69], [4.88, 7.35, 44.23], [1.12, 7.35, 43.18], [3.3, 0.89, 42.69], [6.15, 0.91, 42.17], [3.98, 7.33, 40.65], [1.42, 0.87, 40.65], [7.05, 7.35, 40.65], [6.15, 0.91, 39.12], [3.3, 0.89, 38.61], [1.12, 7.35, 38.11], [4.88, 7.35, 37.06], [7.06, 0.89, 36.56], [2.39, 0.91, 36.05], [0.22, 7.33, 34.53], [5.18, 0.87, 34.52], [3.29, 7.35, 34.52], [2.39, 0.91, 33.0], [7.06, 0.89, 32.49], [4.88, 7.35, 31.99], [1.13, 7.38, 30.95], [3.32, 0.92, 30.42], [6.11, 0.9, 29.93], [3.97, 7.39, 28.35], [1.39, 0.75, 28.36], [7.07, 7.35, 28.4], [5.84, 0.94, 27.0], [3.19, 0.92, 26.37], [0.82, 6.31, 25.73]], "largest_force_eV_per_A": 0.053}, "notes_on_the_results": {"warnings": ["Alone, the slab of SiO₂ has states deep in its gap, as a face that isn't fully reconstructed does. Its bare levels, the dipole and the work may therefore be far from a real surface's, and so may the line-up where the crystals hardly bond.", "In the slab of CaAgAs, the elements' potentials have shifted from the bulk's by amounts that differ by 0.26 eV, and their mean places its edges.", "Alone, the slab of SiO₂ has rearranged, moving an atom of O by 2.5 Å. Its bare levels are that slab's, and the work is measured against it.", "The method joins the film to the table's slab again only where under 0.5 J/m² of work is left, so this joined cell is the search's own, and may not be the lowest. A lower one would have a higher work, and could have another line-up and dipole.", "The comparison with measurements had each search's own bare slabs and joined cell, so it doesn't test a work that is found this way.", "The comparison with measurements had no search of the whole zone, and took every spin–orbit shift from r²SCAN, so it doesn't test how the edges of CaAgAs are found here.", "Another pair of endings ties with the first, in this ranking or in the potential's alone, so its values could have come first."], "why_null": "Values of bare_ionisation_energy_eV, bare_electron_affinity_eV, work_of_separation_J_per_m2, interface_dipole_eV and other_endings that aren't known to be sound are left out."}, "run_times": ["structure search with the learned potential PET-MAD and D3 (162 atoms): 1,113 s on 16 vCPUs (AMD EPYC).", "r²SCAN+rVV10 potentials and edges of a bulk crystal in our DFT code, 2 runs (9 to 36 atoms): 6 to 17 s each on 16 vCPUs (AMD EPYC, Intel Xeon).", "HSE06 band edges of a bulk crystal in our DFT code (36 atoms): 9 s on 60 vCPUs (AMD EPYC).", "HSE06 band edges of a bulk crystal in our DFT code (9 atoms): 12 s on 16 vCPUs (AMD EPYC).", "r²SCAN+rVV10 relaxation of a slab in our DFT code, 7 runs (72 to 162 atoms): 52 to 867 s each on 16 vCPUs (AMD EPYC, Intel Xeon).", "r²SCAN+rVV10 single point of a slab in our DFT code, 7 runs (72 to 162 atoms): 42 to 413 s each on 16 vCPUs (AMD EPYC, Intel Xeon).", "r²SCAN+rVV10 single point of the table's slab in our DFT code (90 atoms): 111 s on 16 vCPUs (Intel Xeon).", "HSE06 band edges of SiO₂, at listed points and over the zone, in our DFT code (36 atoms): 16 s on 16 vCPUs (AMD EPYC).", "HSE06 band edges of CaAgAs, at listed points and over the zone, in our DFT code (9 atoms): 65 s on 16 vCPUs (Intel Xeon).", "HSE06 band edges of CaAgAs over the zone, without and with spin–orbit coupling, each started from r²SCAN, in our DFT code (9 atoms): 1,268 s on 16 vCPUs (Intel Xeon)."]}